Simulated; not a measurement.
{"formula": "CrSbTe3", "space_group": "Pnma", "property": "Bader charges", "method": {"name": "r²SCAN+rVV10, with Bader's analysis of the density", "program": "our DFT code", "known_error": "In our tests on over 100 crystals, our DFT code's and VASP's mean charges of an element differed by 0.01 e in the median, and by about 0.3 e at most, in perchlorates, where our DFT code's match a calculation with all the electrons."}, "notes": ["Sites are numbered by element in the order of the structure's list, and are given only where an element's atoms differ by 0.05 e or more.", "A Bader charge is not an oxidation state: in a salt it's usually smaller, and in an alloy it also counts how the atoms share the space.", "Our own script averages the atoms' charges, and gives any maximum of the density on a bond between two like atoms of a non-metal or metalloid to those atoms.", "The values leave out spin–orbit coupling.", "The remaining notes are on the crystal's structure and ground state.", "Without a U, the gap in r²SCAN+rVV10 of a compound with moments on an open d shell can be several times too narrow.", "With spin–orbit coupling a gap in r²SCAN+rVV10 is usually too narrow, so it needn't be nearer the real one than the gap without.", "r²SCAN+rVV10 can choose the wrong magnetic order, or give one to a crystal that really has none."], "caution": "The crystal's structure or ground state is in some doubt; see the notes after the results.", "structure": {"cell": {"a": 9.963, "b": 4.102, "c": 14.308}, "sites": [["Cr", "4c", 0.1605, 0.25, 0.0421], ["Sb", "4c", 0.0273, 0.25, 0.6553], ["Te", "4c", 0.1713, 0.25, 0.4787], ["Te", "4c", 0.2877, 0.25, 0.2125], ["Te", "4c", 0.4954, 0.25, 0.6083]], "relaxed_in": "r²SCAN+rVV10", "starting_structure": "a guess, made by putting other elements into another crystal's structure, and relaxing or resizing it with learned potentials"}, "values": {"mean_charges_e": {"Cr": 1.0, "Sb": 0.59, "Te": -0.53}, "charges_of_unlike_sites_e": {"Te1": -0.57, "Te2": -0.39, "Te3": -0.64}, "mean_basin_volumes_Å3": {"Cr": 12.5, "Sb": 27.6, "Te": 35.4}}, "ground_state": {"method": "r²SCAN+rVV10", "program": "our DFT code", "energy_above_hull_meV_per_atom": 2, "magnetic_order": "antiferromagnetic"}, "notes_on_the_results": {"notes": ["The remaining notes are on the crystal's structure and ground state.", "The ground state's band edges weren't searched for again with spin–orbit coupling, so its gap with that may be too wide."]}, "run_times": {"this_property": ["Our DFT code, r²SCAN+rVV10 single point with Bader charges (40 atoms, 40 k-points, spin-polarised): 5.5 min on 16 vCPUs (AMD EPYC)."]}}